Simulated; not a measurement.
{"formula": "Cs2H4TeO6", "space_group": "C2/c", "property": "lattice thermal conductivity", "of": {"temperature_K": 300}, "method": {"name": "harmonic phonons by finite displacements in r²SCAN+rVV10", "program": "Our DFT code for the forces and phonopy 4.13 for the interpolation, with our own scripts for the force constants and sums", "known_error": "In our tests of r²SCAN, 11 of 136 crystals with a measured structure had an imaginary mode, and in 7 crystals whose lowest mode was at 20i to 73i cm⁻¹, VASP's lay within 9 cm⁻¹ of it."}, "notes": ["The values leave out spin–orbit coupling.", "The remaining notes are on the crystal's structure and ground state.", "The gap in r²SCAN+rVV10 is typically 20 to 30% too narrow, by our tests."], "caution": "Some of these results are doubtful; see the notes after them.", "structure": {"cell": {"a": 7.248, "b": 12.221, "c": 9.012, "beta": 98.9}, "sites": [["Cs", "4e", 0, 0.1347, 0.25], ["Cs", "4e", 0, 0.8052, 0.25], ["H", "8f", 0.0396, 0.3779, 0.0262], ["H", "8f", 0.2028, 0.4569, 0.4876], ["Te", "4e", 0, 0.4793, 0.25], ["O", "8f", 0.0923, 0.3596, 0.1324], ["O", "8f", 0.0991, 0.4168, 0.6315], ["O", "8f", 0.2406, 0.4688, 0.3866]], "relaxed_in": "r²SCAN+rVV10", "starting_structure": "a guess, made by putting other elements into another crystal's structure, and relaxing or resizing it with learned potentials"}, "values": {"conductivity_W_per_m_K": null}, "ground_state": {"method": "r²SCAN+rVV10", "program": "our DFT code", "energy_above_hull_meV_per_atom": 0, "magnetic_order": "none"}, "notes_on_the_results": {"notes": ["No conductivity was calculated, since the Boltzmann equation needs every phonon to be real.", "There are imaginary modes at 1 of the 6 wavevectors that were calculated. The lowest calculated mode is 34i cm⁻¹ at Γ. It has 80% of its kinetic energy on Cs and 18% on O. Cs moves furthest. So the crystal would distort at 0 K, unless zero-point motion prevents it. Heat can make such a structure stable, which harmonic phonons can't show."]}, "run_times": {"this_property": ["Our DFT code, r²SCAN+rVV10 single point (26 atoms, 24 k-points): 21 s on 4 vCPUs (Intel Xeon).", "Our DFT code, r²SCAN+rVV10 single point, 181 runs: from 5 s (26 atoms, 24 k-points) to 34 s (52 atoms, 12 k-points) on 16 vCPUs, summing to 45 min.", "Our DFT code, r²SCAN DFPT permittivity and Born charges with their ground state (26 atoms, 24 k-points, further k-points of its own for the field's response): 26 s on 16 vCPUs (Intel Xeon).", "phonopy, phonon spectrum and thermal properties from given force constants (26 atoms): 8 s on 4 vCPUs (AMD EPYC).", "phonopy, phonon density of states from given force constants (26 atoms): 6 s on 4 vCPUs (Intel Xeon).", "Together these used 12 vCPU-hours."]}}